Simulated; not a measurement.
{"property": "nucleation of a metal on a surface: a small cluster, flat against heaped", "metal": "Mo", "atoms": 5, "substrate": "Cu(111)", "series": ["Mo clusters on Cu(111), by the number of atoms", "Clusters of 5 atoms on Cu(111), by the metal", "Clusters of 5 Mo atoms, by the substrate"], "slab": "The slab was cut from the bulk crystal, and its lowest 32 atoms are held. Its cell has 64 atoms.", "method": "Plane-wave PAW DFT, with a dipole correction, a 3×3 k-mesh and 0.15 eV of Gaussian smearing, from which the energies are extrapolated to none. r²SCAN+rVV10 (cutoff 450 eV) chose the structures. RPBE (420 eV) and PBEsol (420 eV) relaxed those again wherever they give a value, with no wider search. Each of these has its own lattice constant. In the DFT code each final energy had a search for lower electronic states with collinear spins, which doesn't try every magnetic order. There is no spin–orbit, zero-point or thermal term, and no vibrations were calculated. The free atom is in each method's lowest state, which needn't be the real atom's.", "search": "The learned potentials PET-MAD-S v1.6.0 and PET-OMat-S v1.0.0 (with D3) relaxed 200 random, grown and altered starts, and any that split or came within 4.3 Å of its periodic image was dropped. r²SCAN+rVV10 at 450 eV on a 2×2 k-mesh shifted off Γ began to relax 12 of their low structures, and went on with 8, of which 4 had the full settings. A potential also chose some of the relaxations' steps, but every structure here ends on DFT's own forces (at most 0.06 eV/Å, or 0.08 in the other relaxed methods).", "definitions": "A cluster is heaped if an atom sits on top of others, or stands over 1.2 Å above one and clearly further from the slab, so an upright one counts. Any other is called flat, and can be tilted, puckered or even three-dimensional. Either may be a saddle. One under which a bond of the slab has parted counts apart, as reacted. Reactions, alloying and defects weren't searched for. But for their difference, the energies are of the lower of flat and heaped, and a positive binding is a gain.", "known_errors": "This method missed our own marks against measurements. In r²SCAN+rVV10, dimers' binding on metals had a median error of 47% (0.09 eV; always guessing the measured median gives 34%), too strong in 6 of 14, with the right sign in 10 of 11 changes over 0.1 eV. Lone atoms' binding, nearly all on metals, had a median error of 26% (0.53 eV; always guessing the measured median gives 15%), too strong in 21 of 26, with the right sign in 48 of 62 changes over 0.1 eV. Whether the flat cluster of six is the lower gave the observed wetting in 50 of 59 pairs, and wrongly said 'wets' in 9 and 'does not wet' in 0, while guessing that metals alone are wetted gets 50. No nitride, silica or passivated face was among these. A search of twice the effort from another seed, on 25 random pairs of this sort, ended over 0.1 eV lower for 8 of 129 structures and as much higher for 1 (by at most 1.2 eV, or 11% of that one's binding against free atoms). It found 6 forms that the first hadn't, and missed 3. With a denser mesh (and a metal one layer thicker) or a wider sheet, the binding per atom of 12 clusters of four against free atoms moved by at most 0.09 eV (2%). Heaped less flat moved by at most 0.11 eV (10% of its mean size), but for one case whose new search missed the lowest heap, by 2.0 eV.", "energies_eV": {"heaped less flat, for the whole cluster (positive if flat is lower)": {"r²SCAN+rVV10": 0.29, "RPBE": 0.15, "PBEsol": 0.34}, "binding per atom, against lone adatoms": {"r²SCAN+rVV10": 1.4, "RPBE": 1.72, "PBEsol": 2.2}, "binding of the last atom, against a lone adatom": {"r²SCAN+rVV10": 1.3, "RPBE": 1.7, "PBEsol": 2.19}, "energy per atom over the bulk metal": {"r²SCAN+rVV10": 2.05, "RPBE": 1.9, "PBEsol": 2.05}, "binding per atom, against free atoms": {"r²SCAN+rVV10": 3.94, "RPBE": 3.75, "PBEsol": 5.07}, "binding against two clusters, of 3 and 2 atoms": {"r²SCAN+rVV10": 1.14, "RPBE": 1.1, "PBEsol": 1.38}}, "agreement_on_the_sign": {"heaped less flat, for the whole cluster (positive if flat is lower)": "all 3 methods agree", "binding per atom, against lone adatoms": "all 3 methods agree"}, "structures_in_r²SCAN+rVV10": {"surface_cell_ang": [[10.07, 0.0], [5.04, 8.72]], "flat": {"shape": "planar", "raised_atoms": 0, "distances_between_neighbours_ang": [2.12, 2.12, 2.43, 2.43, 2.73, 2.74, 3.12], "each_atom's_nearest_in_the_slab_ang": ["Cu 2.55, Cu 2.60, Cu 2.69", "Cu 2.59, Cu 2.63, Cu 2.64", "Cu 2.55, Cu 2.72, Cu 2.72", "Cu 2.55, Cu 2.71, Cu 2.72", "Cu 2.55, Cu 2.60, Cu 2.69"], "heights_over_the_clean_slab's_highest_atom_but_H_ang": [2.11, 2.2, 2.16, 2.16, 2.11], "largest_move_of_a_slab_atom_but_H_ang": 0.26, "bader_charge_e": 1.03, "atoms'_Hirshfeld_moments_muB": [0.3, 0.2, -0.1, -0.1, 0.3], "moment_of_the_cell_muB": 0.5, "work_function_eV": 3.68, "binding_within_the_cluster_lifted_off_and_frozen_eV": 9.07, "binding_of_that_frozen_cluster_to_the_slab_eV": 10.6, "distance_to_its_periodic_image_ang": 4.6, "atoms_from_its_middle_ang": ["Mo -2.73 0.69 -0.04", "Mo 0.00 0.79 0.05", "Mo -1.56 -1.08 0.01", "Mo 1.56 -1.08 0.01", "Mo 2.73 0.69 -0.04"], "nearest_slab_atoms_ang": ["Cu 2.58 -0.54 -2.27", "Cu -2.58 -0.54 -2.27", "Cu 0.00 -0.57 -2.16", "Cu 3.80 1.72 -2.17", "Cu -3.80 1.72 -2.17", "Cu 1.28 1.68 -2.07", "Cu -1.28 1.68 -2.07", "Cu 1.27 -2.73 -2.13", "Cu -1.27 -2.73 -2.13", "Cu 5.03 -0.45 -1.90"]}, "heaped": {"shape": "three-dimensional", "raised_atoms": 1, "distances_between_neighbours_ang": [2.28, 2.28, 2.45, 2.45, 2.46, 2.46, 2.91, 2.93], "each_atom's_nearest_in_the_slab_ang": ["Cu 2.55, Cu 2.62, Cu 2.71", "Cu 2.55, Cu 2.62, Cu 2.72", "Cu 2.55, Cu 2.62, Cu 2.72", "Cu 2.55, Cu 2.62, Cu 2.71", "Cu 4.08"], "heights_over_the_clean_slab's_highest_atom_but_H_ang": [2.11, 2.11, 2.11, 2.11, 3.72], "largest_move_of_a_slab_atom_but_H_ang": 0.22, "bader_charge_e": 1.11, "atoms'_Hirshfeld_moments_muB": [0.9, 0.9, -0.9, -0.9, 0.0], "moment_of_the_cell_muB": 0.0, "work_function_eV": 3.68, "binding_within_the_cluster_lifted_off_and_frozen_eV": 9.71, "binding_of_that_frozen_cluster_to_the_slab_eV": 9.68, "distance_to_its_periodic_image_ang": 6.8, "atoms_from_its_middle_ang": ["Mo 0.26 1.83 -0.32", "Mo -0.25 -1.84 -0.32", "Mo -1.72 0.70 -0.32", "Mo 1.72 -0.69 -0.32", "Mo -0.01 -0.01 1.29"], "nearest_slab_atoms_ang": ["Cu 0.63 -1.08 -2.59", "Cu -0.63 1.09 -2.59", "Cu 3.18 -1.11 -2.45", "Cu 0.63 3.31 -2.45", "Cu -0.66 -3.31 -2.45", "Cu -3.19 1.09 -2.45", "Cu 1.91 1.11 -2.35", "Cu -1.92 -1.11 -2.34", "Cu 1.85 -3.23 -2.22", "Cu -1.88 3.22 -2.22"]}}, "lone_adatom": {"binding_against_the_free_atom_eV": {"r²SCAN+rVV10": 2.54, "RPBE": 2.03, "PBEsol": 2.87}, "in_r²SCAN+rVV10": {"each_atom's_nearest_in_the_slab_ang": ["Cu 2.58, Cu 2.58, Cu 2.61"], "heights_over_the_clean_slab's_highest_atom_but_H_ang": [2.09], "largest_move_of_a_slab_atom_but_H_ang": 0.06, "bader_charge_e": 0.4, "atoms'_Hirshfeld_moments_muB": [4.3], "moment_of_the_cell_muB": 5.0, "work_function_eV": 4.07}}, "free_atom's_unpaired_electrons": {"r²SCAN+rVV10": 6.0, "RPBE": 6.0, "PBEsol": 6.0}, "bulk_metal_cohesive_energy_eV": {"r²SCAN+rVV10": 5.99, "RPBE": 5.65, "PBEsol": 7.12}, "clean_slab_in_r²SCAN+rVV10": {"work_function_eV": 4.93}, "other_runs": "Those of the lone adatom, the clean slab and the other references are in this pair's record of two atoms, and each smaller cluster's in its own.", "run_times": ["search for a cluster's structures on the learned potential PET-MAD-S v1.6.0 (69 atoms): 346 s on 8 vCPUs (Intel Xeon).", "search for a cluster's structures on the learned potential PET-OMat-S v1.0.0 (69 atoms): 312 s on 8 vCPUs (AMD EPYC).", "r²SCAN+rVV10 points of a first look at a cluster (first steps chosen on PET-MAD-S v1.6.0, corrected to them), in the DFT code, 8 runs (69 atoms): 226 to 531 s each on 8 vCPUs (AMD EPYC).", "r²SCAN+rVV10 points of a first look at a cluster (first steps chosen on PET-OMat-S v1.0.0, corrected to them), in the DFT code, 4 runs (69 atoms): 216 to 368 s each on 8 vCPUs (AMD EPYC).", "r²SCAN+rVV10 points that relax a cluster (first steps chosen on PET-OMat-S v1.0.0, corrected to them), in the DFT code, 2 runs (69 atoms): 275 to 879 s each on 8 vCPUs (AMD EPYC).", "r²SCAN+rVV10 points that relax a cluster (first steps chosen on PET-MAD-S v1.6.0, corrected to them), in the DFT code, 4 runs (69 atoms): 582 to 1,186 s each on 8 vCPUs (AMD EPYC).", "r²SCAN+rVV10 points that relax a cluster, with the search for lower states (first steps chosen on PET-MAD-S v1.6.0, corrected to them), in the DFT code, 2 runs (69 atoms): 1,656 to 1,945 s each on 16 vCPUs (AMD EPYC).", "r²SCAN+rVV10 points that relax a cluster, with the search for lower states (first steps chosen on PET-OMat-S v1.0.0, corrected to them), in the DFT code, 2 runs (69 atoms): 1,481 to 1,558 s each on 16 vCPUs (AMD EPYC).", "RPBE points that relax a cluster, with the search for lower states (first steps chosen on PET-MAD-S v1.6.0, corrected to them), in the DFT code (69 atoms): 719 s on 16 vCPUs (AMD EPYC).", "PBEsol points that relax a cluster, with the search for lower states (first steps chosen on PET-MAD-S v1.6.0, corrected to them), in the DFT code (69 atoms): 460 s on 16 vCPUs (AMD EPYC).", "r²SCAN+rVV10 single points of a cluster lifted off its slab, with the search for lower states, in the DFT code, 2 runs (5 atoms): 316 to 319 s each on 8 vCPUs (AMD EPYC).", "RPBE points that relax a cluster, with the search for lower states (first steps chosen on PET-OMat-S v1.0.0, corrected to them), in the DFT code (69 atoms): 2,603 s on 16 vCPUs (AMD EPYC).", "PBEsol points that relax a cluster, with the search for lower states (first steps chosen on PET-OMat-S v1.0.0, corrected to them), in the DFT code (69 atoms): 1,207 s on 16 vCPUs (AMD EPYC)."]}